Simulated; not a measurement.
{"formula": "EuYF5", "space_group": "C2/c", "property": "effective masses", "method": {"name": "r²SCAN without spin–orbit coupling or phonons, as the bare bands' conductivity masses, averaged over each edge's carriers at 300 K", "program": "The DFT code and BoltzTraP2 26.3.1", "known_error": "We have no test on magnets or on bands as narrow as its holes', whose masses depend strongly on the functional, and whose real carriers often hop as small polarons."}, "notes": ["A carrier's mass is the harmonic mean over directions.", "The distance to the next band is the least at one k-point, among the states within 0.1 eV of the edge.", "A density-of-states mass is that of one band with both spins which would hold as many carriers.", "Spin–orbit coupling on its heavy atoms can change the masses markedly.", "The moments are held in their order, which a real crystal may have lost at 300 K. Another order, even of nearly the same energy, can halve or double a heavy mass.", "Values are capped at 50 mₑ. A heavier mass is only rough, and the interpolation's noise can make it far too light.", "r²SCAN puts europium's filled 4f states too high, so the holes here may be theirs where a real crystal's aren't.", "Coordinates of k are in the reciprocal axes of the conventional cell.", "The remaining notes are on the crystal's structure and ground state.", "r²SCAN can make the volume of a compound of divalent Eu 5% too small.", "r²SCAN puts europium's filled 4f states too high, so the real gap may be much wider than r²SCAN's.", "r²SCAN can choose the wrong magnetic order, or give one to a crystal that really has none."], "caution": "Some of these results are doubtful; see the notes after them.", "structure": {"cell": {"a": 4.298, "b": 15.658, "c": 5.67, "beta": 93.07}, "sites": [["Eu", "4e", 0, 0.1759, 0.25], ["Y", "4e", 0, 0.4236, 0.25], ["F", "4e", 0, 0.8757, 0.25], ["F", "8f", 0.0094, 0.3102, 0.0008], ["F", "8f", 0.2346, 0.4617, 0.6027]], "relaxed_in": "r²SCAN", "starting_structure": "a guess, made by putting other elements into another crystal's structure, and relaxing or resizing it with learned potentials"}, "values": {"electron_mass_mₑ": 0.96, "electron_masses_by_direction_mₑ": {"along b": 0.82, "at 8° from the normal to the bc plane": 0.87, "at 8° from c": 1.3}, "electron_density_of_states_mass_mₑ": 0.56, "effective_density_of_conduction_states_at_300_K_per_cm3": 1.1e+19, "conduction_bottom_at": "Γ", "distance_to_the_next_conduction_band_of_its_spin_eV": 0.41, "distance_to_the_conduction_bottom_of_the_other_spin_eV": 0.19, "hole_mass_mₑ": "over 50", "hole_masses_by_direction_mₑ": {"at 16° from [10−1]": "over 50", "along [101]": "over 50", "along b": "over 50"}, "hole_density_of_states_mass_mₑ": 44, "effective_density_of_valence_states_at_300_K_per_cm3": 7.3e+21, "valence_top_at": "near k = (0.39, 0.03, 0.22)", "distance_to_the_next_valence_band_of_its_spin_eV": 0.0, "distance_to_the_valence_top_of_the_other_spin_eV": "over 3"}, "ground_state": {"method": "r²SCAN", "program": "dft", "energy_above_hull_meV_per_atom": 0, "magnetic_order": "ferromagnetic", "kind_of_order_is_decided_in_this_method": false}, "notes_on_the_results": {"notes": ["Holes, whose edge lies at a point near k = (0.39, 0.03, 0.22): 180 mₑ at 16° from [10−1], 440 along [101] and 3700 along b, with a harmonic mean of 370. Their density-of-states mass, that of one band with both spins which would hold as many carriers as all their valleys do, is 43.8 mₑ. At the edge's own wavevector, the next band of its spin lies 0.03 eV lower. Among the states within 0.1 eV of the edge, that vertical distance falls to zero. The other spin's edge lies about 6.55 eV lower.", "The gap of these bands, 1.34 eV, is well under HSE06's, 3.65, so their edges may be other states than the real ones, or have other shapes.", "A check of the slopes at some points suggests that the interpolation makes the holes about 9% too heavy.", "The remaining notes are on the crystal's structure and ground state.", "The magnetic order is undecided, since the lowest states are too close to rank with confidence.", "The gap depends on the order: in r²SCAN and on the same k-points, another state, with opposed spins and no net moment, has a gap that is 0.09 eV wider."]}, "run_times": {"this_property": ["r²SCAN single point with band energies, 6 runs (14 atoms, 240 k-points, spin-polarised): from 20 s to 50 s (both of those: bands at 320 k-points) on 16 vCPUs, summing to 3.4 min.", "BoltzTraP2, band interpolation and Boltzmann transport (14 atoms, 18 bands, 429 irreducible k-points): 11 s on 4 vCPUs (Intel Xeon).", "Together these used 55 vCPU-minutes."]}}